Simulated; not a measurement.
{"material": "P2/c YTaO₄(010) on P2/c LuTaO₄(010)", "family": "junctions of semiconductors and insulators", "design": {"substrate": "LuTaO4", "film": "YTaO4", "fit": 1}, "method": "One abrupt interface between two stoichiometric slabs in vacuum, at 0 K, with the film strained to the substrate. Indices are on the axes of each space group's standard setting. Each crystal was relaxed beforehand in r²SCAN+rVV10 in VASP. The learned potential PET-MAD ranked its faces and endings, and with D3 chose the arrangement, and but for magnetic metals and some other magnets set the film's thinning and inner displacements and each slab's far face, which DFT holds as they are. r²SCAN+rVV10 in our DFT code (PAW, 480 eV, dipole correction) relaxed up to 6 Å on each side of the interface, and the same atoms of each slab alone, for up to three pairs of endings. The values are those of the pair with the highest work of separation less the cost of its two cuts, which is the potential's less what the bare slabs gain in DFT. Band edges are those of the unstrained bulk crystals in HSE06, plus any spin–orbit shift from r²SCAN in VASP, lined up by the atoms' potentials in each slab's middle, and followed to the interface along any field there.", "check_against_measurements": {"summary": "The valence offsets were compared with published measurements on 103 pairs, whatever face was measured, and the conduction offsets on 40, many of them derived from measured gaps. They were 0.91 and 0.93 eV off (root mean square). Half of the valence offsets were within 0.38 eV, but 19 missed by over 1 eV, and the worst by 3.9 eV. Sorted afterwards, those with a face that is said to be made neutral by a partly filled plane, or with a warning of a field, did no better than predicting no change, and those with a gap of over 6 eV were about 1.2 eV off. The work and the dipole are unchecked. About a fifth of the library was added after this comparison: most of its magnets, ordered alloys and semimetals, every crystal of over 24 atoms, and those with Pr, Nd or a noble gas.", "properties": {"valence offset": {"bar": "missed, with a mean error in a change of 0.92 eV, against a bar of 0.35 and 1.76 for predicting no change", "least_change_taken_as_resolved": "0.95 eV"}, "conduction offset": {"bar": "missed, with a mean error in a change of 0.70 eV, against a bar of 0.35 and 1.42 for predicting no change", "least_change_taken_as_resolved": "0.95 eV"}}}, "known_limit": "Where our DFT code holds a lanthanide's 4f shell in the core, it uses pslibrary's PAW files with an added f projector. That projector was set by agreement with VASP, so a repeat in VASP isn't wholly independent.", "warnings": ["The 4f electrons of Lu are held in the core, as for a trivalent atom, by pslibrary's PAW files with an added f projector that was set by agreement with VASP.", "Nothing tests how far the two crystals would react in time, or whether this interface could be grown. Other faces, endings or oxygen contents can give very different values."], "substrate": {"formula": "LuTaO4", "space_group": "P2/c", "lattice_lengths_A": [5.021, 5.373, 5.188], "face": "(010)", "cells_in_the_ending": 1, "outer_planes_before_relaxing": "O₂, Lu at 0.8 Å, Ta at 1.2 Å, O₂ at 1.9 Å", "on_the_relaxed_bare_face": "each element's outermost atom lies at a depth of 0.0 Å for O, 1.0 Å for Lu and 1.1 Å for Ta", "hse06_gap_eV": 5.71, "r2scan_rvv10_gap_without_spin_orbit_coupling_eV": 4.63, "spin_orbit_coupling_included": true, "bare_ionisation_energy_eV": 8.83, "bare_electron_affinity_eV": 3.13}, "film": {"formula": "YTaO4", "space_group": "P2/c", "lattice_lengths_A": [5.108, 5.432, 5.293], "face": "(010)", "cells_in_the_ending": 1, "outer_planes_before_relaxing": "O₂, Y at 0.8 Å, Ta at 1.2 Å, O₂ at 1.9 Å", "on_the_relaxed_bare_face": "each element's outermost atom lies at a depth of 0.0 Å for O, 0.9 Å for Y and 1.1 Å for Ta", "note": "The lattice lengths are the unstrained crystal's, and the bare levels the strained film's.", "hse06_gap_eV": 5.63, "r2scan_rvv10_gap_without_spin_orbit_coupling_eV": 4.56, "spin_orbit_coupling_included": true, "bare_ionisation_energy_eV": 8.63, "bare_electron_affinity_eV": 2.99}, "fit": "1 cell of YTaO₄(010) on 1 of LuTaO₄(010), with [100] along [100], in 25.9 Å² and 96 atoms; the film is strained by −1.2% and −2.4% in the plane and +1.9% along its normal", "values": {"valence_offset_eV": -0.07, "conduction_offset_eV": -0.14, "work_of_separation_J_per_m2": 2.09, "shortest_distance_across_A": 2.29, "interface_dipole_eV": -0.28, "alignment": "between types I and II, as the two valence edges are nearly level"}, "standard_errors": {}, "definitions": {"valence_offset_eV": "The film's valence edge less the substrate's.", "conduction_offset_eV": "The film's conduction edge less the substrate's.", "work_of_separation_J_per_m2": "The energy to part the interface into two relaxed slabs, with the film still strained.", "shortest_distance_across_A": "The shortest distance between an atom of the substrate and one of the film.", "interface_dipole_eV": "How far joining raises the film's levels against the substrate's, from where a common vacuum level puts them."}, "search": ["the learned potential PET-MAD, with D3's dispersion, relaxed 32 placings, and has a work of separation of 2.07 J/m² for this one", "LuTaO₄ ends, before relaxing and in one cell of its face, in O₂, Lu at 0.8 Å, Ta at 1.2 Å, O₂ at 1.9 Å", "YTaO₄ ends, before relaxing and in one cell of its face, in O₂, Y at 0.8 Å, Ta at 1.2 Å, O₂ at 1.9 Å"], "other_endings": [], "bonding": "shortest distance across 2.29 Å (O–Lu, the film's atom first); contacts within 1.17 times their covalent radii and 0.7 Å of both atoms' shortest: O–Lu 7.7 per nm² at 2.29 Å, Y–O 7.7 per nm² at 2.34 Å", "structure": {"cell_A": [[5.021, 0.0, 0.0], [0.528, 5.161, 0.0], [0.0, 0.0, 56.0]], "symbols": "O O Lu Ta O O O O Ta Lu O O O O Lu Ta O O O O Ta Lu O O O O Lu Ta O O O O Ta Lu O O O O Lu Ta O O O O Ta Lu O O O O Y Ta O O O O Ta Y O O O O Y Ta O O O O Ta Y O O O O Y Ta O O O O Ta Y O O O O Y Ta O O O O Ta Y O O", "substrate_atoms": 48, "positions_from_the_learned_potential_A": [[1.65, 2.39, 6.59], [3.64, 0.19, 6.59], [5.41, 3.87, 7.55], [2.64, 1.29, 7.68], [1.31, 0.05, 8.44], [3.97, 2.53, 8.44], [4.21, 5.13, 9.26], [1.6, 2.61, 9.25], [2.91, 3.87, 9.95], [5.15, 1.29, 10.31], [4.07, 3.03, 11.13], [1.74, 4.71, 11.12], [1.45, 2.11, 12.01], [3.83, 0.47, 12.01], [0.4, 3.87, 12.82], [2.64, 1.29, 13.2], [1.86, 5.16, 13.91], [3.95, 2.58, 13.91], [3.69, 0.0, 14.63], [1.6, 2.58, 14.63], [2.91, 3.87, 15.34], [5.15, 1.29, 15.72], [4.1, 3.05, 16.53], [1.72, 4.69, 16.53], [1.45, 2.11, 17.39], [3.83, 0.47, 17.39], [0.4, 3.87, 18.2], [2.64, 1.29, 18.58], [1.86, 5.16, 19.29], [3.95, 2.58, 19.29], [3.69, 0.0, 20.0], [1.6, 2.58, 20.0], [2.91, 3.87, 20.71], [5.15, 1.29, 21.09], [4.1, 3.05, 21.9], [1.72, 4.69, 21.9], [1.47, 2.11, 22.77], [3.82, 0.47, 22.77], [0.4, 3.87, 23.6], [2.64, 1.29, 23.97], [1.34, 0.02, 24.68], [3.95, 2.57, 24.69], [4.22, 5.15, 25.4], [1.6, 2.6, 25.39], [2.91, 3.87, 26.11], [5.15, 1.3, 26.5], [4.08, 3.05, 27.31], [1.73, 4.7, 27.3], [1.94, 4.95, 49.41], [3.87, 2.81, 49.41], [5.15, 1.29, 48.46], [2.9, 3.88, 48.27], [1.57, 2.65, 47.51], [4.24, 5.1, 47.5], [3.93, 2.54, 46.71], [1.35, 0.04, 46.71], [2.64, 1.29, 45.99], [5.41, 3.87, 45.63], [3.8, 0.49, 44.8], [1.48, 2.1, 44.8], [1.73, 4.66, 43.86], [4.07, 3.09, 43.86], [5.15, 1.29, 43.04], [2.9, 3.87, 42.64], [1.6, 2.6, 41.91], [4.21, 5.15, 41.91], [3.94, 2.57, 41.21], [1.34, 0.02, 41.21], [2.64, 1.29, 40.48], [5.41, 3.87, 40.08], [3.81, 0.51, 39.26], [1.47, 2.08, 39.26], [1.73, 4.66, 38.32], [4.07, 3.09, 38.32], [5.15, 1.29, 37.5], [2.9, 3.87, 37.1], [1.6, 2.6, 36.37], [4.21, 5.15, 36.37], [3.94, 2.57, 35.68], [1.34, 0.02, 35.67], [2.64, 1.29, 34.94], [5.41, 3.87, 34.54], [3.81, 0.51, 33.72], [1.47, 2.08, 33.72], [1.74, 4.66, 32.79], [4.07, 3.09, 32.8], [5.15, 1.3, 31.97], [2.91, 3.87, 31.58], [1.6, 2.61, 30.84], [4.21, 5.13, 30.84], [3.94, 2.55, 30.16], [1.34, 0.04, 30.15], [2.64, 1.29, 29.4], [5.42, 3.87, 29.04], [3.82, 0.5, 28.19], [1.47, 2.08, 28.19]], "relaxed_positions_A": [[1.65, 2.39, 6.59], [3.64, 0.19, 6.59], [5.41, 3.87, 7.55], [2.64, 1.29, 7.68], [1.31, 0.05, 8.44], [3.97, 2.53, 8.44], [4.21, 5.13, 9.26], [1.6, 2.61, 9.25], [2.91, 3.87, 9.95], [5.15, 1.29, 10.31], [4.07, 3.03, 11.13], [1.74, 4.71, 11.12], [1.45, 2.11, 12.01], [3.83, 0.47, 12.01], [0.4, 3.87, 12.82], [2.64, 1.29, 13.2], [1.86, 5.16, 13.91], [3.95, 2.58, 13.91], [3.69, 0.0, 14.63], [1.6, 2.58, 14.63], [2.91, 3.87, 15.34], [5.15, 1.29, 15.72], [4.1, 3.05, 16.53], [1.72, 4.69, 16.53], [1.45, 2.11, 17.39], [3.83, 0.47, 17.39], [0.4, 3.87, 18.2], [2.64, 1.29, 18.58], [1.86, 5.16, 19.29], [3.95, 2.58, 19.29], [3.69, 0.0, 20.0], [1.6, 2.58, 20.0], [2.91, 3.87, 20.71], [5.15, 1.29, 21.09], [4.1, 3.05, 21.9], [1.72, 4.69, 21.9], [1.45, 2.11, 22.76], [3.83, 0.47, 22.76], [0.4, 3.87, 23.58], [2.64, 1.29, 23.94], [1.33, 0.01, 24.66], [3.96, 2.57, 24.66], [4.23, 5.15, 25.37], [1.59, 2.6, 25.37], [2.91, 3.87, 26.08], [5.15, 1.29, 26.46], [4.08, 3.04, 27.27], [1.73, 4.71, 27.27], [1.94, 4.95, 49.37], [3.88, 2.81, 49.37], [5.15, 1.29, 48.42], [2.9, 3.87, 48.23], [1.57, 2.65, 47.46], [4.24, 5.1, 47.46], [3.94, 2.54, 46.67], [1.35, 0.04, 46.67], [2.64, 1.29, 45.95], [5.42, 3.87, 45.59], [3.8, 0.49, 44.75], [1.48, 2.1, 44.76], [1.74, 4.66, 43.82], [4.08, 3.09, 43.82], [5.15, 1.29, 43.0], [2.91, 3.87, 42.6], [1.6, 2.6, 41.87], [4.21, 5.15, 41.86], [3.94, 2.57, 41.17], [1.34, 0.02, 41.17], [2.64, 1.29, 40.44], [5.42, 3.87, 40.04], [3.81, 0.51, 39.22], [1.47, 2.08, 39.22], [1.74, 4.66, 38.28], [4.08, 3.09, 38.28], [5.15, 1.29, 37.46], [2.91, 3.87, 37.06], [1.6, 2.6, 36.33], [4.21, 5.15, 36.33], [3.94, 2.57, 35.63], [1.34, 0.02, 35.63], [2.64, 1.29, 34.9], [5.42, 3.87, 34.5], [3.81, 0.51, 33.68], [1.47, 2.08, 33.68], [1.74, 4.66, 32.75], [4.07, 3.08, 32.75], [5.15, 1.29, 31.93], [2.91, 3.87, 31.54], [1.6, 2.61, 30.79], [4.21, 5.13, 30.79], [3.94, 2.55, 30.11], [1.34, 0.03, 30.11], [2.64, 1.29, 29.36], [5.42, 3.87, 28.99], [3.82, 0.51, 28.15], [1.46, 2.08, 28.15]], "largest_force_eV_per_A": 0.055}, "run_times": ["structure search with the learned potential PET-MAD and D3 (96 atoms): 231 s on 16 vCPUs (AMD EPYC).", "r²SCAN+rVV10 potentials and edges of a bulk crystal in our DFT code (12 atoms): 5 s on 16 vCPUs (AMD EPYC).", "HSE06 band edges of a bulk crystal in our DFT code (12 atoms): 39 s on 16 vCPUs (AMD EPYC).", "r²SCAN+rVV10 potentials and edges of a bulk crystal in our DFT code (12 atoms): 4 s on 16 vCPUs (AMD EPYC).", "HSE06 band edges of a bulk crystal in our DFT code (12 atoms): 12 s on 16 vCPUs (AMD EPYC).", "r²SCAN+rVV10 relaxation of a slab in our DFT code, 2 runs (48 to 96 atoms): 85 to 906 s each on 16 vCPUs (AMD EPYC, Intel Xeon).", "r²SCAN+rVV10 single point of a slab in our DFT code, 2 runs (48 to 96 atoms): 63 to 504 s each on 16 vCPUs (AMD EPYC, Intel Xeon).", "r²SCAN+rVV10 relaxation of a slab in our DFT code (48 atoms): 57 s on 16 vCPUs (Intel Xeon).", "r²SCAN+rVV10 single point of a slab in our DFT code (48 atoms): 24 s on 16 vCPUs (Intel Xeon)."]}